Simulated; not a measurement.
{"series": "Interstitials at the extrinsic stacking fault on (1 1 1) in diamond-cubic Si", "what_changes": "the guest", "about": "These values are gathered from the members' own records, and the series may have further members that aren't given here. A pair of members is compared in the methods that have both. The methods disagree on it if two put it in opposite orders, each by more than any stated margin, and it's otherwise too close to tell if one is within that margin. Signs are counted likewise. A percentage is null where the mean size is within the margin. Agreement between methods doesn't show that they're right.", "quantities": [{"quantity": "the segregation energy on the lowest site found in or beside the fault, in eV", "methods_and_checks": ["Each energy is against a site far from the fault, and is negative where the fault binds the guest. r²SCAN relaxed a member in the DFT code, with plane waves and PAW, and any other functional is a single point on that structure, scaled to its own volume but for HSE06 and TASK. No segregation energy has been checked against a measurement."], "members": [{"member": "interstitial Cr, at a charge of +1", "r2SCAN": -0.011, "HSE06": -0.012, "PBEsol": 0.004}, {"member": "interstitial Co, at a charge of +1", "r2SCAN": -0.013, "HSE06": -0.018, "PBEsol": 0.003}], "agreement": {"margin": 0.01, "all methods": {"on_each_member's_sign": {"agree": 0, "disagree": 0, "too_close_to_tell": 2}, "on_each_pair's_order": {"agree": 0, "disagree": 0, "too_close_to_tell": 1}}, "HSE06 against r2SCAN": {"on_each_member's_sign": {"agree": 2, "disagree": 0}, "on_each_pair's_order": {"agree": 0, "disagree": 0, "too_close_to_tell": 1}, "mean_difference": -0.003, "mean_absolute_difference_as_percent_of_the_mean_size": 25.0, "mean_absolute_difference_in_changes_between_members_as_percent_of_their_mean_size": null}, "PBEsol against r2SCAN": {"on_each_member's_sign": {"agree": 0, "disagree": 0, "too_close_to_tell": 2}, "on_each_pair's_order": {"agree": 0, "disagree": 0, "too_close_to_tell": 1}, "mean_difference": 0.0155, "mean_absolute_difference_as_percent_of_the_mean_size": 129.2, "mean_absolute_difference_in_changes_between_members_as_percent_of_their_mean_size": null}}}]}